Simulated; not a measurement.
{"material": "P6₃/mmc Co(10-10) on Pnma YCuS₂(100)", "family": "metals on semiconductors and insulators", "design": {"substrate": "YCuS2", "film": "Co", "fit": 1}, "method": "One abrupt interface between two stoichiometric slabs in vacuum, at 0 K, with the film strained to the substrate. Indices are on the axes of each space group's standard setting. Each crystal was relaxed beforehand in r²SCAN+rVV10 in VASP. The learned potential PET-MAD ranked its faces and endings, and with D3 chose the arrangement, and but for magnetic metals and some other magnets set the film's thinning and inner displacements and each slab's far face, which DFT holds as they are. r²SCAN+rVV10 in our DFT code (PAW, 480 eV, dipole correction) relaxed up to 6 Å on each side of the interface, and the same atoms of each slab alone, for up to three pairs of endings. The values are those of the pair with the highest work of separation less the cost of its two cuts, which is the potential's less what the bare slabs gain in DFT. Band edges are those of the unstrained bulk crystals in HSE06, plus any spin–orbit shift from r²SCAN in VASP, lined up by the atoms' potentials in each slab's middle, and followed to the interface along any field there.", "check_against_measurements": {"summary": "The barriers were compared with published measurements on 249 pairs, whatever face was measured and with a pair's two barriers related by its measured gap, and were 0.45 eV off for electrons and 0.53 for holes (root mean square), with the largest misses on wide gaps. Their differences between two substrates under one metal beat predicting none, though for electrons only narrowly without the gaps of over 5 eV, but those between two metals on one substrate didn't: they were 0.44 eV off against 0.38, though 70% of those measured at 0.2 eV or more had the right sign. The works were compared with those of 62 pairs, mostly from liquid drops on ceramics or glass and then raised by 28% (the median by which the solid metals' calculated surface energies exceed their liquids' measured surface tensions), and were 0.76 J/m² too high on average, most of all on nitrides, SiC and diamond, and their differences were worse than predicting none (1.04 against 0.54 J/m²). The dipole is unchecked. Where two metals' barriers were calculated to differ by 0.65 eV or more, the measured difference was typically a third of that, so a ranking of metals is the calculation's, and may not hold in real contacts. The 25 electron barriers that were calculated at 0.6 eV or less, with 1.5 eV or more for holes, were 0.5 eV too low on average. About a fifth of the library was added after this comparison: most of its magnets, ordered alloys and semimetals, every crystal of over 24 atoms, and those with Pr, Nd or a noble gas. Eleven electron barriers with those metals, seven of them Cr's, were then 0.77 eV off, or 0.43 without Cr on BN, which was 2.2 eV too low. Three more were stopped unfinished.", "properties": {"electron barrier": {"bar": "missed, with an error in a change of substrate of 0.63 eV, against a bar of 0.40 and 1.31 for predicting no change", "least_change_taken_as_resolved": "0.65 eV"}, "hole barrier": {"bar": "missed, with an error in a change of substrate of 0.80 eV, against a bar of 0.40 and 1.71 for predicting no change", "least_change_taken_as_resolved": "0.8 eV"}}, "failed": {"a barrier's change between two metals on one substrate": "an error of 0.44 eV, against a bar of 0.40 and 0.38 for predicting no change", "work of separation": "an error in a change of 1.04 J/m², against a bar of 0.45 and 0.54 for predicting no change"}}, "known_limit": "Against measurements of liquid metals on crystals with a gap, this method's works of separation did worse than predicting no change. They are those of ideal, clean faces, and can be many times the measured ones, above all on diamond, SiC and nitrides.", "warnings": ["Nothing tests how far the two crystals would react in time, or whether this interface could be grown. Other faces, endings or oxygen contents can give very different values."], "caution": "Some of these results are doubtful; see the notes after them.", "substrate": {"formula": "YCuS2", "space_group": "Pnma", "lattice_lengths_A": [13.398, 3.93, 6.229], "face": "(100)", "cells_in_the_ending": 1, "outer_planes_before_relaxing": "S, Y at 0.9 Å, CuS at 2.2 Å", "on_the_relaxed_bare_face": "each element's outermost atom lies at a depth of 0.0 Å for S, 1.0 Å for Y and 2.1 Å for Cu", "hse06_gap_eV": 2.65, "r2scan_rvv10_gap_without_spin_orbit_coupling_eV": 1.89, "spin_orbit_coupling_included": true, "bare_ionisation_energy_eV": 6.22, "bare_electron_affinity_eV": 3.57}, "film": {"formula": "Co", "space_group": "P6_3/mmc", "lattice_lengths_A": [2.466, 2.466, 4.003], "face": "(10-10)", "cells_in_the_ending": 1, "outer_planes_before_relaxing": "Co, Co at 0.7 Å, Co at 2.1 Å, Co at 2.8 Å", "note": "The lattice lengths are the unstrained crystal's, and the bare levels the strained film's.", "bare_work_function_eV": 4.84}, "fit": "5 cells of Co(10-10) on 2 of YCuS₂(100), with [0001] along [010], in 49.0 Å² and 108 atoms; the film is strained by +1.0% and −1.8% in the plane and +0.4% along its normal", "values": {"electron_barrier_eV": 1.03, "hole_barrier_eV": 1.62, "work_of_separation_J_per_m2": 1.55, "shortest_distance_across_A": 2.19, "interface_dipole_eV": 0.24}, "standard_errors": {}, "definitions": {"electron_barrier_eV": "The substrate's conduction edge less the Fermi level.", "hole_barrier_eV": "The Fermi level less the substrate's valence edge.", "work_of_separation_J_per_m2": "The energy to part the interface into two relaxed slabs, with the film still strained.", "shortest_distance_across_A": "The shortest distance between an atom of the substrate and one of the film.", "interface_dipole_eV": "How far joining raises the film's levels against the substrate's, from where a common vacuum level puts them."}, "search": ["the learned potential PET-MAD, with D3's dispersion, relaxed 32 placings, and has a work of separation of 2.19 J/m² for this one", "YCuS₂ ends, before relaxing and in one cell of its face, in S, Y at 0.9 Å, CuS at 2.2 Å", "Co ends, before relaxing and in one cell of its face, in Co, Co at 0.7 Å, Co at 2.1 Å, Co at 2.8 Å", "the potential has no spin, and was given Ni in place of Co", "in the search, ferromagnetic Co kept its bulk's structure throughout"], "other_endings": [], "bonding": "shortest distance across 2.19 Å (Co–S, the film's atom first); contacts within 1.17 times their covalent radii and 0.7 Å of both atoms' shortest: Co–S 10.2 per nm² at 2.19–2.44 Å, Co–Y 10.2 per nm² at 2.91–3.48 Å", "structure": {"cell_A": [[3.93, 0.0, 0.0], [0.0, 12.458, 0.0], [0.0, 0.0, 44.8]], "symbols": "S Y Cu S S Cu Y S S Y Cu S S Cu Y S S Y Cu S S Cu Y S S Y Cu S S Cu Y S S Y Cu S S Cu Y S S Y Cu S S Cu Y S Co Co Co Co Co Co Co Co Co Co Co Co Co Co Co Co Co Co Co Co Co Co Co Co Co Co Co Co Co Co Co Co Co Co Co Co Co Co Co Co Co Co Co Co Co Co Co Co Co Co Co Co Co Co Co Co Co Co Co Co", "substrate_atoms": 48, "positions_from_the_learned_potential_A": [[2.95, 4.71, 6.6], [0.99, 12.27, 7.65], [2.96, 3.86, 8.7], [2.95, 1.51, 8.8], [0.98, 4.64, 9.91], [0.98, 2.31, 9.93], [2.95, 6.21, 11.14], [0.98, 1.49, 12.07], [2.95, 4.61, 13.3], [0.98, 3.09, 14.24], [2.95, 5.46, 15.42], [2.95, 1.57, 15.52], [0.98, 4.66, 16.55], [0.98, 0.77, 16.65], [2.95, 3.14, 17.83], [0.98, 1.62, 18.77], [2.95, 4.74, 20.0], [0.98, 0.05, 20.91], [2.94, 3.88, 22.11], [2.93, 1.5, 22.17], [0.97, 4.72, 23.33], [0.97, 2.43, 22.99], [2.91, 6.1, 24.79], [0.91, 1.42, 25.05], [2.95, 10.94, 6.6], [0.99, 6.04, 7.65], [2.96, 10.09, 8.7], [2.95, 7.74, 8.8], [0.98, 10.87, 9.91], [0.98, 8.54, 9.93], [2.95, 12.44, 11.14], [0.98, 7.72, 12.07], [2.95, 10.84, 13.3], [0.98, 9.32, 14.24], [2.95, 11.69, 15.42], [2.95, 7.8, 15.52], [0.98, 10.89, 16.55], [0.98, 7.0, 16.65], [2.95, 9.37, 17.83], [0.98, 7.85, 18.77], [2.95, 10.97, 20.0], [1.0, 6.25, 20.97], [2.88, 10.02, 22.05], [3.0, 7.68, 22.38], [0.91, 10.88, 23.12], [0.99, 8.54, 23.33], [2.88, 12.0, 24.71], [2.09, 8.82, 25.44], [2.9, 5.1, 38.2], [0.94, 3.86, 37.49], [2.9, 6.35, 36.06], [0.94, 5.11, 35.34], [2.9, 5.1, 33.91], [0.94, 3.86, 33.2], [2.9, 6.35, 31.77], [0.94, 5.11, 31.05], [2.9, 5.1, 29.62], [0.94, 3.86, 28.91], [2.9, 6.35, 27.48], [0.94, 5.11, 26.76], [2.9, 7.6, 38.2], [0.94, 6.35, 37.49], [2.9, 8.84, 36.06], [0.94, 7.6, 35.34], [2.9, 7.6, 33.91], [0.94, 6.35, 33.2], [2.9, 8.84, 31.77], [0.94, 7.6, 31.05], [2.9, 7.6, 29.62], [0.94, 6.35, 28.91], [2.9, 8.84, 27.48], [0.94, 7.6, 26.76], [2.9, 10.09, 38.2], [0.94, 8.84, 37.49], [2.9, 11.33, 36.06], [0.94, 10.09, 35.34], [2.9, 10.09, 33.91], [0.94, 8.84, 33.2], [2.9, 11.33, 31.77], [0.94, 10.09, 31.05], [2.9, 10.09, 29.62], [0.94, 8.84, 28.91], [2.9, 11.33, 27.48], [0.94, 10.09, 26.76], [2.9, 0.12, 38.2], [0.94, 11.33, 37.49], [2.9, 1.37, 36.06], [0.94, 0.12, 35.34], [2.9, 0.12, 33.91], [0.94, 11.33, 33.2], [2.9, 1.37, 31.77], [0.94, 0.12, 31.05], [2.9, 0.12, 29.62], [0.94, 11.33, 28.91], [2.9, 1.37, 27.48], [0.94, 0.12, 26.76], [2.9, 2.61, 38.2], [0.94, 1.37, 37.49], [2.9, 3.86, 36.06], [0.94, 2.61, 35.34], [2.9, 2.61, 33.91], [0.94, 1.37, 33.2], [2.9, 3.86, 31.77], [0.94, 2.61, 31.05], [2.9, 2.61, 29.62], [0.94, 1.37, 28.91], [2.9, 3.86, 27.48], [0.94, 2.61, 26.76]], "relaxed_positions_A": [[2.95, 4.71, 6.6], [0.99, 12.27, 7.65], [2.96, 3.86, 8.7], [2.95, 1.51, 8.8], [0.98, 4.64, 9.91], [0.98, 2.31, 9.93], [2.95, 6.21, 11.14], [0.98, 1.49, 12.07], [2.95, 4.61, 13.3], [0.98, 3.09, 14.24], [2.95, 5.46, 15.42], [2.95, 1.57, 15.52], [0.98, 4.66, 16.55], [0.98, 0.77, 16.65], [2.95, 3.14, 17.83], [0.98, 1.62, 18.77], [2.95, 4.74, 20.0], [0.97, 0.04, 20.9], [2.93, 3.88, 22.11], [2.92, 1.51, 22.17], [0.97, 4.74, 23.31], [0.97, 2.43, 22.98], [2.89, 6.21, 24.66], [0.88, 1.45, 25.08], [2.95, 10.94, 6.6], [0.99, 6.04, 7.65], [2.96, 10.09, 8.7], [2.95, 7.74, 8.8], [0.98, 10.87, 9.91], [0.98, 8.54, 9.93], [2.95, 12.44, 11.14], [0.98, 7.72, 12.07], [2.95, 10.84, 13.3], [0.98, 9.32, 14.24], [2.95, 11.69, 15.42], [2.95, 7.8, 15.52], [0.98, 10.89, 16.55], [0.98, 7.0, 16.65], [2.95, 9.37, 17.83], [0.98, 7.85, 18.77], [2.95, 10.97, 20.0], [1.0, 6.24, 20.94], [2.84, 10.03, 22.04], [3.0, 7.72, 22.25], [0.87, 10.9, 23.08], [0.98, 8.55, 23.2], [2.84, 12.09, 24.61], [1.96, 8.73, 25.29], [2.91, 5.11, 38.25], [0.95, 3.86, 37.54], [2.91, 6.35, 36.11], [0.95, 5.11, 35.39], [2.91, 5.11, 33.96], [0.95, 3.86, 33.25], [2.91, 6.36, 31.82], [0.94, 5.11, 31.12], [2.91, 5.11, 29.69], [0.94, 3.85, 29.03], [2.93, 6.29, 27.56], [0.94, 5.1, 26.93], [2.91, 7.6, 38.25], [0.95, 6.35, 37.54], [2.91, 8.84, 36.11], [0.95, 7.6, 35.39], [2.91, 7.6, 33.96], [0.95, 6.35, 33.25], [2.91, 8.85, 31.82], [0.95, 7.61, 31.11], [2.92, 7.6, 29.68], [0.94, 6.37, 29.0], [2.94, 8.81, 27.52], [0.95, 7.51, 26.84], [2.91, 10.09, 38.25], [0.95, 8.84, 37.54], [2.91, 11.34, 36.11], [0.95, 10.09, 35.39], [2.91, 10.09, 33.96], [0.95, 8.84, 33.25], [2.91, 11.33, 31.82], [0.95, 10.09, 31.1], [2.92, 10.07, 29.67], [0.94, 8.84, 28.92], [2.93, 11.36, 27.56], [0.99, 10.12, 26.83], [2.91, 0.12, 38.25], [0.95, 11.34, 37.54], [2.91, 1.37, 36.11], [0.95, 0.12, 35.39], [2.91, 0.12, 33.96], [0.95, 11.34, 33.25], [2.91, 1.37, 31.83], [0.95, 0.12, 31.12], [2.91, 0.11, 29.69], [0.96, 11.33, 28.99], [2.9, 1.4, 27.6], [0.94, 0.1, 26.91], [2.91, 2.62, 38.25], [0.95, 1.37, 37.54], [2.91, 3.86, 36.11], [0.95, 2.62, 35.39], [2.91, 2.62, 33.96], [0.95, 1.37, 33.25], [2.91, 3.86, 31.83], [0.95, 2.61, 31.13], [2.91, 2.62, 29.7], [0.95, 1.37, 28.97], [2.9, 3.87, 27.54], [0.94, 2.69, 26.89]], "largest_force_eV_per_A": 0.067}, "notes_on_the_results": {"warnings": ["The joined cell has rearranged, moving an atom of S in YCuS₂ by 1.4 Å, and another search could end elsewhere."]}, "run_times": ["structure search with the learned potential PET-MAD and D3 (108 atoms): 142 s on 16 vCPUs (AMD EPYC).", "r²SCAN+rVV10 potentials and edges of a bulk crystal in our DFT code (16 atoms): 5 s on 16 vCPUs (AMD EPYC).", "HSE06 band edges of a bulk crystal in our DFT code (16 atoms): 10 s on 16 vCPUs (AMD EPYC).", "r²SCAN+rVV10 relaxation of a slab in our DFT code, 3 runs (48 to 108 atoms): 46 to 1,189 s each on 16 vCPUs (AMD EPYC).", "r²SCAN+rVV10 single point of a slab in our DFT code (108 atoms): 665 s on 60 vCPUs (Intel Xeon).", "r²SCAN+rVV10 single point of a slab in our DFT code, 2 runs (48 to 60 atoms): 40 to 100 s each on 16 vCPUs (AMD EPYC, Intel Xeon)."]}